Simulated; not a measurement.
{"property": "energy of slip along a plane", "host": "SiC", "host_structure": "4H", "slip": "slip by 1/3[2 -1 -1 0] on (0 0 0 1), in the shuffle set", "condition": "10×10²⁰ free holes per cm³", "series": ["The slip by 1/3[2 -1 -1 0] on (0 0 0 1), in the shuffle set in 4H-SiC, by free carriers"], "definition": "It's the generalised stacking-fault energy: the excess over the perfect crystal, for each unit of area, as the crystal above a plane slips on that below. Its highest value is the unstable fault energy, and isn't a dislocation's Peierls barrier. On the straight path the atoms and the cell relax only along the normal. Its second half mirrors its first. On the free path they also relax sideways, at right angles to the vector. No atom relaxes along the vector, and the plane keeps its smallest cell, so a lower route may exist. Where the plane has unlike gaps between its layers of atoms, the curve is for one of them, which the structure shows. The carriers have a uniform background of opposite charge in place of dopants, in the neutral crystal's lattice. The smearing weakens their binding, and a deep level can draw only on the carriers of this short cell.", "method": "r²SCAN, with plane waves and PAW, in a leaning periodic cell of 16 atoms with no vacuum, and one slip plane in its 20 Å. The learned potential PET-MAD mapped 121 shifts, up to 1.1 Å to either side of the straight path, in the unstrained neutral crystal. Its lowest route gave the free path's starts. The plane waves faded out smoothly about a cutoff of 390 eV, with Gaussian smearing of 0.1 eV, and energies are taken to zero width. It was relaxed on 12×12×1 (generalised) k-points, and its energy is on 26×26×2 (generalised). The DFT code's search for lower electronic states ran on each final structure, and included magnetic ones. HSE06, PBEsol and LDA repeated the highest points as single points on r²SCAN's structures, at 390, 390 and 390 eV. The structures were scaled by 1.000 for PBEsol and 0.994 for LDA, which brings the pure host to that functional's own volume. HSE06 took the coarser mesh, and its energies add r²SCAN's change from that to the finer one. There is no spin–orbit coupling, and no vibration or temperature. Neighbours are listed out to 2.30 Å, or to 1.22 times the nearest one's distance if that is more.", "known_errors": "The energy of slip hasn't been checked against measurements. Cells half as long again moved six curves' tops by 0.3% on average. A search on a wider grid, with about four times the points, found no lower unbroken path for any of 20 curves drawn at random. The effect of strain or of carriers hasn't been checked against measurements.", "geometry_r2SCAN": {"vector_in_the_printed_cells_ang": [-1.539, 2.665, 0.0], "its_length_ang": 3.078, "gap_between_the_atomic_planes_ang": 1.893}, "straight_path": {"highest_energy_mJ_per_m2": {"r2SCAN": 4208, "HSE06": 4255, "PBEsol": 3806, "LDA": 3929}, "agreement": "The methods agree on the sign. They span 449, or 11% of their mean size.", "its_share_of_the_vector": 0.5, "steepest_slope_r2SCAN_GPa": 44.37, "curve_r2SCAN": {"share_of_the_vector": [0.083, 0.167, 0.25, 0.333, 0.417, 0.5], "energy_mJ_per_m2": [198, 787, 1720, 2840, 3812, 4208], "restoring_stress_GPa": [15.46, 30.25, 41.65, 43.49, 29.24, 0.0], "expansion_along_the_normal_ang": [0.0, 0.0, 0.0, 0.02, 0.05, 0.07], "shortest_distance_across_the_plane_ang": ["Si–C 1.90", "Si–C 1.94", "Si–C 2.02", "Si–C 2.15", "Si–C 2.31", "Si–C 2.48"]}, "at_the_highest_point_r2SCAN": {"on_the_coarser_mesh_mJ_per_m2": 4230, "nearest_inequivalent_atoms": [{"element": "Si", "height_ang": -3.53, "neighbours_ang": "3 C at 1.878, 1 C at 1.908", "bader_charge_e": 2.89}, {"element": "C", "height_ang": -1.62, "neighbours_ang": "3 Si at 1.893, 1 Si at 1.908", "bader_charge_e": -2.8}, {"element": "Si", "height_ang": -0.97, "neighbours_ang": "3 C at 1.893", "bader_charge_e": 2.6}, {"element": "C", "height_ang": 0.97, "neighbours_ang": "3 Si at 1.883", "bader_charge_e": -2.61}, {"element": "Si", "height_ang": 1.6, "neighbours_ang": "3 C at 1.883, 1 C at 1.895", "bader_charge_e": 2.87}, {"element": "C", "height_ang": 3.49, "neighbours_ang": "3 Si at 1.884, 1 Si at 1.895", "bader_charge_e": -2.86}], "cell_ang": [[3.078, 0.0, 0.0], [1.539, 2.665, 0.0], [-0.769, 1.333, 20.219]], "atoms_ang": ["C 3.078 1.777 0.913", "Si 1.539 2.665 1.532", "C 1.539 2.665 3.425", "Si 1.539 0.888 4.046", "C 1.539 0.888 5.950", "Si 1.539 2.665 6.557", "C 1.539 2.665 8.466", "Si 3.078 1.777 9.119", "C 2.308 3.110 11.060", "Si 2.308 1.333 11.684", "C 2.308 1.333 13.579", "Si 0.769 2.221 14.205", "C 0.769 2.221 16.097", "Si 2.308 1.333 16.721", "C 2.308 1.333 18.607", "Si 2.308 3.110 19.237"]}}, "free_path": {"highest_energy_mJ_per_m2": {"r2SCAN": 3946, "HSE06": 3994, "PBEsol": 3552, "LDA": 3667}, "agreement": "The methods agree on the sign. They span 442, or 12% of their mean size.", "its_share_of_the_vector": 0.5, "curve_r2SCAN": {"share_of_the_vector": [0.083, 0.167, 0.25, 0.333, 0.417, 0.5, 0.583, 0.667, 0.75, 0.833, 0.917], "energy_mJ_per_m2": [198, 783, 1697, 2760, 3625, 3946, 3625, 2760, 1697, 783, 198], "restoring_stress_GPa": [15.42, 29.88, 40.32, 40.25, 24.64, 0.0, -24.63, -40.25, -40.32, -29.88, -15.42], "expansion_along_the_normal_ang": [0.0, 0.0, 0.0, 0.01, 0.02, 0.03, 0.02, 0.01, 0.0, 0.0, 0.0], "move_to_the_side_ang": [0.0, -0.02, -0.08, -0.17, -0.31, -0.37, -0.31, -0.17, -0.08, -0.02, 0.0], "shortest_distance_across_the_plane_ang": ["Si–C 1.90", "Si–C 1.94", "Si–C 2.02", "Si–C 2.14", "Si–C 2.30", "Si–C 2.47", "Si–C 2.30", "Si–C 2.14", "Si–C 2.02", "Si–C 1.94", "Si–C 1.90"]}, "at_the_highest_point_r2SCAN": {"on_the_coarser_mesh_mJ_per_m2": 3969, "nearest_inequivalent_atoms": [{"element": "Si", "height_ang": -3.5, "neighbours_ang": "3 C at 1.879, 1 C at 1.903", "bader_charge_e": 2.89}, {"element": "C", "height_ang": -1.59, "neighbours_ang": "1 Si at 1.850, 1 Si at 1.903, 2 Si at 1.909", "bader_charge_e": -2.81}, {"element": "Si", "height_ang": -0.95, "neighbours_ang": "1 C at 1.850, 2 C at 1.909", "bader_charge_e": 2.63}, {"element": "C", "height_ang": 0.95, "neighbours_ang": "1 Si at 1.867, 2 Si at 1.900", "bader_charge_e": -2.62}, {"element": "Si", "height_ang": 1.59, "neighbours_ang": "1 C at 1.867, 1 C at 1.893, 2 C at 1.900", "bader_charge_e": 2.86}, {"element": "C", "height_ang": 3.49, "neighbours_ang": "3 Si at 1.884, 1 Si at 1.893", "bader_charge_e": -2.86}], "cell_ang": [[3.078, 0.0, 0.0], [1.539, 2.665, 0.0], [-0.45, 1.517, 20.183]], "atoms_ang": ["C 3.103 1.791 0.930", "Si 1.564 2.680 1.552", "C 1.562 2.679 3.442", "Si 1.562 0.902 4.066", "C 1.555 0.898 5.967", "Si 1.554 2.674 6.579", "C 1.598 2.700 8.482", "Si 3.173 1.832 9.122", "C 2.649 3.306 11.027", "Si 2.629 1.518 11.668", "C 2.652 1.531 13.561", "Si 1.113 2.420 14.188", "C 1.114 2.420 16.079", "Si 2.652 1.531 16.703", "C 2.653 1.532 18.589", "Si 2.653 3.309 19.220"]}}, "perfect_crystal_r2SCAN": {"space_group": "P6_3mc (186)", "unstrained_cell_to_which_the_indices_refer": {"a_ang": 3.078, "b_ang": 3.078, "c_ang": 10.076, "alpha": 90.0, "beta": 90.0, "gamma": 120.0}, "bulk_modulus_at_fixed_shape_and_sites_GPa": 227, "unstrained_gap_eV": 2.61, "atoms": [{"element": "C", "neighbours_ang": "3 Si at 1.884, 1 Si at 1.893", "bader_charge_e": -2.87}, {"element": "Si", "neighbours_ang": "4 C at 1.885", "bader_charge_e": 2.9}, {"element": "Si", "neighbours_ang": "3 C at 1.886, 1 C at 1.893", "bader_charge_e": 2.89}]}, "run_times": ["r²SCAN relaxation of the perfect crystal, in the DFT code (8 atoms): 12 s on 8 vCPUs (AMD EPYC).", "a search of paths of slip on the learned potential PET-MAD (16 atoms): 24 s on 16 vCPUs (Intel Xeon).", "r²SCAN single points of the perfect crystal, in the DFT code (16 atoms): 33 s on 8 vCPUs (AMD EPYC).", "r²SCAN relaxations and single points along a slip, in the DFT code, 3 runs (16 atoms): 47 to 624 s each on 16 vCPUs (AMD EPYC).", "HSE06 single points on r²SCAN's structures, in the DFT code (16 atoms): 172 s on 16 vCPUs (AMD EPYC).", "PBEsol search for the perfect crystal's volume, in the DFT code (8 atoms): 4 s on 8 vCPUs (AMD EPYC).", "PBEsol single points on r²SCAN's structures, in the DFT code (16 atoms): 44 s on 16 vCPUs (AMD EPYC).", "LDA search for the perfect crystal's volume, in the DFT code (8 atoms): 5 s on 8 vCPUs (AMD EPYC).", "LDA single points on r²SCAN's structures, in the DFT code (16 atoms): 39 s on 16 vCPUs (AMD EPYC)."]}